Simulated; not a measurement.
{"material": "amorphous Si₇₄Sc₂₆ oxide", "family": "silicate, aluminate and oxynitride glasses", "design": {"Al": 0, "Mg": 0, "Sr": 0, "La": 0, "Y": 0, "Sc": 26, "Ta": 0, "Ti": 0, "nitrogen": 0}, "nominal_atomic_percent": {"Si": 25.78, "Sc": 9.06, "O": 65.16}, "method": "One small cell of this glass, which a learned potential quenched from the melt. r²SCAN in the DFT code relaxed the atoms without spin, in a cell whose volume the potential had set, and HSE06 was run on the result. A gap lies between a cell's highest filled and lowest empty levels at Γ, so tail and defect states count. The formation energy is from the elements' crystals and O₂ and N₂ molecules, with no correction. The quench is many orders of magnitude faster than any real melt's, and the glass has no hydrogen or pores, so a deposited film may be denser or lighter. This composition may crystallise or unmix when it is really melted.", "check_against_measurements": "None of these values has been checked against measurements.", "atoms_in_the_cell": {"O": 51, "Sc": 6, "Si": 21}, "shows_crystalline_order": false, "formation_energy_ev_per_atom": -3.046, "r2scan_gap_ev": 4.705, "hse06_gap_ev": 5.962, "relaxation": {"converged": true, "steps": 11, "energy_change_ev": -0.169, "largest_force_left_ev_per_angstrom": 0.039}, "structure_from_the_learned_potential": {"cubic_cell_side_angstrom": 10.434, "positions_angstrom": {"O": [[10.041, 4.245, 9.65], [5.451, 9.426, 2.615], [3.792, 9.881, 9.734], [5.43, 0.881, 6.966], [5.961, 1.73, 10.214], [9.933, 1.834, 8.335], [10.214, 7.41, 2.307], [1.808, 5.638, 1.051], [6.903, 3.4, 1.659], [7.844, 8.397, 1.924], [3.573, 9.858, 4.97], [2.529, 4.744, 9.068], [7.317, 0.591, 1.655], [5.389, 8.705, 7.994], [4.75, 7.3, 4.568], [6.156, 9.085, 0.083], [2.14, 5.799, 6.594], [7.363, 3.813, 4.146], [1.54, 8.823, 3.958], [4.273, 5.971, 0.155], [7.949, 5.812, 2.7], [0.552, 6.386, 4.602], [2.653, 0.786, 1.335], [5.416, 5.179, 3.018], [1.466, 3.782, 5.067], [9.147, 10.277, 6.442], [2.92, 5.651, 3.965], [0.235, 6.881, 9.298], [2.952, 8.519, 1.421], [3.116, 3.409, 0.842], [5.988, 3.449, 7.529], [8.439, 5.718, 8.35], [1.411, 1.028, 4.838], [8.769, 6.339, 0.404], [4.558, 5.784, 7.814], [8.876, 7.485, 6.55], [2.712, 7.398, 8.682], [7.031, 9.119, 5.432], [6.755, 5.85, 6.461], [9.552, 9.647, 8.827], [9.739, 2.646, 4.414], [4.734, 4.651, 5.482], [8.626, 2.252, 0.154], [1.472, 9.389, 6.605], [1.292, 9.344, 10.231], [9.045, 4.735, 5.962], [1.375, 2.582, 2.722], [7.515, 1.005, 8.216], [7.782, 2.298, 6.086], [9.453, 8.656, 4.409], [0.843, 2.199, 0.152]], "Sc": [[4.616, 7.764, 9.602], [3.876, 8.623, 3.314], [0.794, 8.668, 8.35], [5.265, 9.338, 6.152], [5.644, 0.095, 9.126], [1.255, 7.397, 0.67]], "Si": [[4.527, 5.72, 4.262], [1.752, 5.368, 5.067], [9.953, 2.632, 9.781], [8.322, 5.965, 6.777], [9.082, 0.464, 7.964], [6.62, 1.968, 7.146], [2.006, 2.297, 1.261], [6.899, 4.544, 2.803], [6.679, 9.507, 1.583], [8.607, 7.005, 1.844], [2.691, 9.86, 0.459], [7.152, 2.005, 0.813], [9.513, 5.757, 9.528], [8.569, 8.908, 5.746], [0.91, 2.477, 4.261], [5.531, 4.881, 6.869], [0.242, 7.791, 3.882], [3.017, 4.939, 0.224], [2.918, 5.91, 8.015], [1.946, 9.962, 5.195], [8.524, 3.394, 5.156]]}}, "structure_relaxed_by_dft": {"cubic_cell_side_angstrom": 10.434, "positions_angstrom": {"O": [[10.0, 4.246, 9.61], [5.404, 9.325, 2.492], [3.841, 9.73, 9.873], [5.419, 0.906, 6.955], [5.934, 1.667, 10.257], [9.913, 1.826, 8.336], [10.208, 7.396, 2.448], [1.783, 5.707, 0.983], [6.864, 3.306, 1.727], [7.829, 8.352, 1.943], [3.574, 9.89, 4.94], [2.521, 4.758, 9.068], [7.326, 0.544, 1.687], [5.381, 8.741, 7.945], [4.73, 7.286, 4.542], [6.285, 9.079, 0.004], [2.206, 5.756, 6.58], [7.4, 3.925, 4.192], [1.54, 8.821, 4.038], [4.273, 5.99, 0.167], [7.935, 5.733, 2.494], [0.574, 6.392, 4.691], [2.619, 0.793, 1.272], [5.422, 5.168, 3.006], [1.483, 3.768, 5.067], [9.116, 10.292, 6.453], [2.922, 5.618, 3.938], [0.361, 6.819, 9.076], [2.742, 8.518, 1.556], [3.079, 3.445, 0.85], [6.024, 3.446, 7.514], [8.377, 5.818, 8.433], [1.393, 1.046, 4.822], [9.185, 6.533, 0.415], [4.576, 5.731, 7.834], [8.835, 7.504, 6.56], [2.817, 7.422, 8.587], [7.005, 9.13, 5.41], [6.734, 5.87, 6.477], [9.556, 9.635, 8.822], [9.736, 2.686, 4.414], [4.742, 4.646, 5.474], [8.582, 2.247, 0.142], [1.502, 9.486, 6.635], [1.295, 9.297, 10.194], [9.029, 4.733, 6.079], [1.354, 2.595, 2.705], [7.499, 0.994, 8.219], [7.782, 2.287, 6.063], [9.446, 8.68, 4.455], [0.804, 2.215, 0.15]], "Sc": [[4.654, 7.731, 9.538], [3.842, 8.612, 3.308], [0.823, 8.688, 8.325], [5.255, 9.399, 6.143], [5.602, 0.079, 9.13], [1.046, 7.397, 0.69]], "Si": [[4.529, 5.708, 4.25], [1.787, 5.35, 5.074], [9.917, 2.632, 9.77], [8.29, 5.997, 6.833], [9.064, 0.455, 7.983], [6.633, 1.959, 7.141], [1.987, 2.305, 1.239], [6.887, 4.506, 2.792], [6.688, 9.473, 1.537], [8.657, 7.007, 1.861], [2.65, 9.796, 0.51], [7.137, 1.947, 0.838], [9.611, 5.789, 9.454], [8.53, 8.935, 5.768], [0.904, 2.489, 4.246], [5.534, 4.859, 6.864], [0.253, 7.809, 3.987], [3.011, 4.97, 0.211], [2.939, 5.906, 8.011], [1.962, 10.004, 5.206], [8.536, 3.425, 5.198]]}}, "run_times": ["a learned potential's quench at 7 K/ps in LAMMPS, 4 melts to a run, 4 runs (399 atoms): 3,112 to 3,226 s each on 4 vCPUs (AMD EPYC).", "a learned potential's quench of 6 small cells in LAMMPS (83 atoms): 220 s on 4 vCPUs (AMD EPYC).", "r²SCAN relaxation, 6 runs (78 to 83 atoms): 28 to 65 s each on 16 vCPUs (AMD EPYC, Intel Xeon).", "r²SCAN single point, 6 runs (78 to 83 atoms): 6 to 11 s each on 16 vCPUs (AMD EPYC).", "HSE06 single point, 6 runs (78 to 83 atoms): 12 to 20 s each on 16 vCPUs (AMD EPYC)."]}